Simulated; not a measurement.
{"formula": "Ba9In3N2", "space_group": "P-3m1", "property": "Bader charges", "method": {"name": "r²SCAN, with Bader's analysis of the density", "program": "our DFT code", "known_error": "In our tests on over 100 crystals, our DFT code's and VASP's mean charges of an element differed by 0.01 e in the median, and by about 0.3 e at most, in perchlorates, where our DFT code's match a calculation with all the electrons."}, "notes": ["Sites are numbered by element in the order of the structure's list, and are given only where an element's atoms differ by 0.05 e or more.", "A Bader charge is not an oxidation state: in a salt it's usually smaller, and in an alloy it also counts how the atoms share the space.", "Our own script averages the atoms' charges, and gives any maximum of the density on a bond between two like atoms of a non-metal or metalloid to those atoms.", "Electrons between the atoms, as in an electride, count as an atom's unless the density has a maximum there.", "The remaining notes are on the crystal's structure and ground state.", "r²SCAN can give a metal moments that are too large, or that the real one lacks, and can choose the wrong order."], "caution": "The crystal's structure or ground state is in some doubt; see the notes after the results.", "values": {"mean_charges_e": {"Ba": 1.06, "In": -1.91, "N": -1.83}, "charges_of_unlike_sites_e": {"Ba1": 1.14, "Ba2": 1.03, "In1": -1.97, "In2": -1.89}, "mean_basin_volumes_Å3": {"Ba": 33.8, "In": 64.1, "N": 19.2}, "electrons_outside_the_atoms_per_formula_unit": 0.18}, "structure": {"cell": {"a": 7.958, "c": 9.832}, "sites": [["Ba", "3e", 0.5, 0, 0], ["Ba", "6i", 0.1751, 0.8249, 0.3193], ["In", "1a", 0, 0, 0], ["In", "2d", "1/3", "2/3", 0.6659], ["N", "2d", "1/3", "2/3", 0.1798]], "relaxed_in": "r²SCAN", "starting_structure": "a guess, made by putting other elements into another crystal's structure, and relaxing or resizing it with learned potentials"}, "ground_state": {"method": "r²SCAN", "program": "our DFT code", "energy_above_hull_meV_per_atom": 0, "magnetic_order": "ferromagnetic", "kind_of_order_is_decided_in_this_method": false}, "notes_on_the_results": {"notes": ["The density has maxima away from the nuclei, whose 0.18 electrons per formula unit belong to no atom.", "The remaining notes are on the crystal's structure and ground state.", "The magnetic order is undecided, since the lowest states are too close to rank with confidence."]}, "run_times": {"this_property": ["Our DFT code, r²SCAN single point with Bader charges (14 atoms, 384 k-points, spin-polarised): 2.2 min on 16 vCPUs (AMD EPYC)."]}}